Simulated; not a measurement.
{"title": "Ordered monolayers of R–SH (R = 11-aminoundecyl) on bare Cu(100)", "method": "Plane-wave PAW DFT in VASP 6.6.1, at 0 K with no vibrations. rev-vdW-DF2 relaxed the structures, and r²SCAN+rVV10, optB88-vdW and BEEF-vdW are single points on those. The three vdW-DFs use VASP's recommended PAW datasets at 500 eV, and r²SCAN+rVV10 harder ones at 600 eV. The single points have real-space projectors, a dipole correction and on a metal a finer mesh of k-points than the relaxations. Smearing is Gaussian, of 0.15 eV on a metal and otherwise 0.03, and energies are extrapolated to none. At each density, rigid molecules with extended chains were packed from random starts, the learned potential PET-MAD-S with D3 relaxed and varied the best of those, and DFT relaxed the lowest few. The free molecule is the lowest of up to four conformers, with its chain extended.", "known_errors": "This kind of calculation missed our marks against measured monolayers, each of which was compared at its measured density, or else at the one with the lowest energy per molecule. For 33 layers the change of work function was off by 0.5 to 0.6 eV (69 to 87%, by the functional), mostly too negative, which is about as poor as guessing one value. Only 8 of those were measured from a clean face, and there rev-vdW-DF2 was off by 0.4 eV (56%). The tilts of 22 were off by 23° (109%), mostly too large. The thicknesses of 13 were off by 18%, and the densities of 18 by 19%, both mostly too small. The energies are unchecked. A second, harder search of 55 random layers found a packing over 0.1 eV lower for 3 of them, by up to 0.3 eV (16%). It moved their changes of work function, which depend strongly on the packing, by about 0.14 eV (12%) on average, and by up to 1.6 eV. Finer k-points moved 16 layers' energies by at most 0.02 eV (0.3% on average). The layer is a perfect crystal with at most three molecules in its cell, on a flat face. So small a cell can space the heads unevenly, which overstates a layer's crowding. A real layer has disordered chains, domains and pinholes, and may rebuild the face, as thiolates do on Cu, Ag and Au by binding adatoms. The search started from the stated form of the head, with acidic protons free to move, so another form may be lower. No barrier to forming the layer, or to its falling apart, was calculated. The energies leave out the entropy that a gas loses on binding, and any solvent, so they don't by themselves say which density forms. ", "face": {"name": "bare Cu(100)", "made": "The slab was cut from the bulk crystal, with 4 atomic layers. The lowest 2 are held at the bulk's places. It keeps the lattice constants of r²SCAN+rVV10, and was relaxed again in each layer's own cell."}, "molecule": {"formula": "C₁₁H₂₅NS", "smiles": "SCCCCCCCCCCCN", "R": "11-aminoundecyl"}, "equation": "R–SH → RS* + ½ H₂", "notation": "* marks what is on the face, and a negative energy is downhill from the clean face and the gas. A tilt is from the face's normal, and the thickness runs from the clean face's highest atom to each molecule's highest, both other than H, and is averaged over the cell's molecules. The change of work function is that of the vacuum level over the face, against that under the slab.", "layers": [{"molecules_per_nm²": 5.26, "area_per_molecule_Å²": 19.0, "molecules_in_the_cell": 2, "k_points": "6×9", "energy_of_the_equation_per_molecule_eV": {"rev-vdW-DF2": -2.39, "r²SCAN+rVV10": -2.7, "optB88-vdW": -2.76, "BEEF-vdW": -1.68}, "energy_per_area_in_rev-vdW-DF2_eV_per_nm²": -12.6, "change_of_work_function_eV": {"rev-vdW-DF2": -2.47, "r²SCAN+rVV10": -2.51, "optB88-vdW": -2.36, "BEEF-vdW": -2.27}, "work_function_of_the_clean_slab_eV": {"rev-vdW-DF2": 4.82, "r²SCAN+rVV10": 4.66, "optB88-vdW": 4.85, "BEEF-vdW": 4.74}, "tilt_of_each_tail_degrees": [28, 30], "thickness_Å": 15.0, "gauche_bonds_within_the_cell's_tails": 0, "each_molecule's_bonds_to_the_face_Å": ["S–Cu 2.29, S–Cu 2.32, S–Cu 2.35, S–Cu 2.37", "S–Cu 2.25, S–Cu 2.27, S–Cu 2.70, S–Cu 2.75"], "packings_relaxed_with_the_potential": 78, "DFT's_other_packings_above_it_eV_per_molecule": [0.01, 0.12]}, {"molecules_per_nm²": 4.51, "area_per_molecule_Å²": 22.2, "molecules_in_the_cell": 2, "k_points": "5×7", "energy_of_the_equation_per_molecule_eV": {"rev-vdW-DF2": -2.39, "r²SCAN+rVV10": -2.68, "optB88-vdW": -2.72, "BEEF-vdW": -1.85}, "energy_per_area_in_rev-vdW-DF2_eV_per_nm²": -10.8, "change_of_work_function_eV": {"rev-vdW-DF2": -2.18, "r²SCAN+rVV10": -2.23, "optB88-vdW": -2.05, "BEEF-vdW": -2.0}, "work_function_of_the_clean_slab_eV": {"rev-vdW-DF2": 4.81, "r²SCAN+rVV10": 4.65, "optB88-vdW": 4.85, "BEEF-vdW": 4.73}, "tilt_of_each_tail_degrees": [37, 36], "thickness_Å": 14.1, "gauche_bonds_within_the_cell's_tails": 0, "each_molecule's_bonds_to_the_face_Å": ["S–Cu 2.26, S–Cu 2.32, S–Cu 2.36, S–Cu 2.45", "S–Cu 2.34, S–Cu 2.34, S–Cu 2.35, S–Cu 2.37"], "packings_relaxed_with_the_potential": 80, "DFT's_other_packings_above_it_eV_per_molecule": [0.0, 0.03]}, {"molecules_per_nm²": 3.94, "area_per_molecule_Å²": 25.4, "molecules_in_the_cell": 1, "k_points": "8×8", "energy_of_the_equation_per_molecule_eV": {"rev-vdW-DF2": -2.4, "r²SCAN+rVV10": -2.72, "optB88-vdW": -2.75, "BEEF-vdW": -1.75}, "energy_per_area_in_rev-vdW-DF2_eV_per_nm²": -9.5, "change_of_work_function_eV": {"rev-vdW-DF2": -2.58, "r²SCAN+rVV10": -2.65, "optB88-vdW": -2.49, "BEEF-vdW": -2.41}, "work_function_of_the_clean_slab_eV": {"rev-vdW-DF2": 4.84, "r²SCAN+rVV10": 4.69, "optB88-vdW": 4.87, "BEEF-vdW": 4.77}, "tilt_of_each_tail_degrees": [48], "thickness_Å": 11.9, "gauche_bonds_within_the_cell's_tails": 0, "each_molecule's_bonds_to_the_face_Å": ["S–Cu 2.30, S–Cu 2.30, S–Cu 2.39, S–Cu 2.41"], "packings_relaxed_with_the_potential": 67, "DFT's_other_packings_above_it_eV_per_molecule": [0.01, 0.03]}], "between_the_densities": {"molecules_per_nm²_with_the_lowest_energy_per_molecule": {"rev-vdW-DF2": 3.94, "r²SCAN+rVV10": 3.94, "optB88-vdW": 5.26, "BEEF-vdW": 4.51}, "one_density_is_within_0.05_eV_of_the_lowest_in_every_method": true, "energy_of_each_added_molecule_eV": {"from 3.94 to 4.51 per nm²": {"rev-vdW-DF2": -2.3, "r²SCAN+rVV10": -2.4, "optB88-vdW": -2.5, "BEEF-vdW": -2.5}, "from 4.51 to 5.26 per nm²": {"rev-vdW-DF2": -2.4, "r²SCAN+rVV10": -2.8, "optB88-vdW": -3.0, "BEEF-vdW": -0.6}}, "note": "An added molecule's energy is a small difference between two layers, which magnifies their errors several times."}, "structure_of_one_layer": {"molecules_per_nm²": 4.51, "cell_Å": [[-7.552, 2.518, 0.0], [-2.518, -5.035, 0.0], [0.0, 0.0, 42.0]], "atoms_Å": ["Cu -6.29 -1.26 1.00 held", "Cu -5.04 0.00 2.78 held", "Cu -3.78 1.25 4.67", "Cu -5.02 -2.53 6.53", "Cu -6.29 1.26 1.00 held", "Cu -7.55 -2.52 2.78 held", "Cu -6.27 -1.28 4.60", "Cu -5.03 0.04 6.50", "Cu -3.78 -1.26 1.00 held", "Cu -2.52 0.00 2.78 held", "Cu -3.78 -3.77 4.60", "Cu -2.50 -2.50 6.48", "Cu -3.78 1.26 1.00 held", "Cu -5.04 -2.52 2.78 held", "Cu -3.78 -1.25 4.68", "Cu -2.54 -0.03 6.50", "Cu -1.26 -1.26 1.00 held", "Cu 0.00 0.00 2.78 held", "Cu -8.82 -1.26 4.63", "Cu -7.60 0.04 6.41", "Cu -3.78 -3.78 1.00 held", "Cu -2.52 -2.52 2.78 held", "Cu -1.27 -1.27 4.65", "Cu 0.04 -0.05 6.45", "Cu -8.81 -1.26 1.00 held", "Cu -7.55 0.00 2.78 held", "Cu -6.28 1.27 4.64", "Cu -7.57 -2.53 6.47", "S -6.45 -1.15 7.96", "C -6.98 -0.73 9.68", "C -6.50 0.65 10.12", "C -6.90 0.92 11.57", "C -6.37 2.24 12.14", "C -6.79 2.47 13.58", "C -6.25 3.76 14.19", "C -6.69 3.98 15.63", "C -6.14 5.26 16.26", "C -6.59 5.48 17.70", "C -6.00 6.74 18.33", "C -6.44 6.97 19.77", "N -5.72 8.11 20.34", "H -6.58 -1.52 10.34", "H -8.08 -0.80 9.68", "H -5.40 0.71 10.01", "H -6.92 1.42 9.45", "H -8.01 0.91 11.65", "H -6.55 0.09 12.22", "H -5.26 2.24 12.07", "H -6.71 3.08 11.51", "H -7.90 2.48 13.64", "H -6.47 1.61 14.20", "H -6.56 4.63 13.57", "H -5.14 3.75 14.14", "H -6.38 3.11 16.25", "H -7.80 4.00 15.67", "H -5.03 5.24 16.22", "H -6.45 6.13 15.64", "H -6.32 4.60 18.31", "H -7.70 5.54 17.73", "H -6.27 7.62 17.72", "H -4.89 6.68 18.30", "H -6.19 6.08 20.37", "H -7.55 7.07 19.80", "H -5.95 8.97 19.83", "H -6.02 8.28 21.31", "S -3.75 -3.83 7.99", "C -4.23 -3.63 9.78", "C -3.69 -2.34 10.39", "C -4.09 -2.18 11.86", "C -3.61 -0.87 12.48", "C -4.04 -0.69 13.94", "C -3.54 0.61 14.57", "C -3.99 0.81 16.02", "C -3.46 2.10 16.64", "C -3.91 2.32 18.09", "C -3.33 3.60 18.70", "C -3.75 3.82 20.15", "N -3.13 5.04 20.69", "H -3.85 -4.52 10.31", "H -5.33 -3.65 9.79", "H -2.58 -2.32 10.29", "H -4.05 -1.48 9.79", "H -5.19 -2.24 11.95", "H -3.70 -3.04 12.44", "H -2.50 -0.82 12.42", "H -3.98 -0.02 11.88", "H -5.15 -0.73 14.00", "H -3.68 -1.55 14.54", "H -3.88 1.47 13.96", "H -2.43 0.63 14.53", "H -3.66 -0.06 16.63", "H -5.09 0.81 16.06", "H -2.35 2.09 16.61", "H -3.76 2.96 16.02", "H -3.63 1.45 18.71", "H -5.02 2.36 18.12", "H -3.64 4.47 18.09", "H -2.23 3.57 18.66", "H -3.41 2.97 20.76", "H -4.86 3.82 20.21", "H -3.53 5.88 20.24", "H -3.32 5.13 21.69"]}, "run_times": ["rev-vdW-DF2 relaxation of a molecule in VASP, with the learned potential PET-MAD-S choosing the steps, 3 runs (38 atoms): 354 to 620 s each on 32 vCPUs (AMD EPYC, Intel Xeon).", "single points of a molecule in VASP, in rev-vdW-DF2, optB88-vdW, BEEF-vdW (38 atoms): 423 s on 32 vCPUs (AMD EPYC).", "single points of a molecule in VASP, in r²SCAN+rVV10 (38 atoms): 360 s on 32 vCPUs (AMD EPYC).", "rev-vdW-DF2 relaxation of a molecule in VASP, with the learned potential PET-MAD-S choosing the steps (2 atoms): 160 s on 8 vCPUs (AMD EPYC).", "single points of a molecule in VASP, in rev-vdW-DF2, optB88-vdW, BEEF-vdW (2 atoms): 206 s on 8 vCPUs (AMD EPYC).", "single points of a molecule in VASP, in r²SCAN+rVV10 (2 atoms): 183 s on 8 vCPUs (AMD EPYC).", "search over packings with the learned potential PET-MAD-S and D3, 2 runs (98 to 102 atoms): 514 to 566 s each on 32 vCPUs (AMD EPYC).", "rev-vdW-DF2 relaxation in VASP, with the learned potential PET-MAD-S choosing the steps, 9 runs (53 to 102 atoms): 1,255 to 3,645 s each on 32 vCPUs (AMD EPYC, Intel Xeon).", "rev-vdW-DF2 relaxation in VASP, with the learned potential PET-MAD-S choosing the steps, 8 runs (16 to 28 atoms): 561 to 1,408 s each on 16 vCPUs (AMD EPYC).", "single points in VASP, in rev-vdW-DF2, optB88-vdW, BEEF-vdW, 5 runs (53 to 102 atoms): 1,600 to 2,829 s each on 32 vCPUs (AMD EPYC).", "single points in VASP, in rev-vdW-DF2, optB88-vdW, BEEF-vdW, 5 runs (16 to 28 atoms): 1,413 to 3,176 s each on 16 vCPUs (AMD EPYC, Intel Xeon).", "single points in VASP, in r²SCAN+rVV10, 6 runs (16 to 102 atoms): 675 to 5,003 s each on 32 vCPUs (AMD EPYC, Intel Xeon).", "single points in VASP, in rev-vdW-DF2, with spin, 3 runs (53 to 102 atoms): 676 to 1,052 s each on 32 vCPUs (AMD EPYC).", "search over packings with the learned potential PET-MAD-S and D3 (53 atoms): 285 s on 16 vCPUs (AMD EPYC)."]}